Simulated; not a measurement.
{"formula": "Ba2AtBr3", "space_group": "P-4m2", "property": "orbital make-up of the electronic states", "method": {"name": "r²SCAN+rVV10, with Löwdin's projections of the states", "program": "our DFT code", "known_error": "In our tests on 61 crystals, our DFT code and VASP agreed within 0.05 eV on a centre and 1 point on a share nine times in ten, but another choice of orbitals often changes a share by 10 to 60% of itself, and typically moves a centre by 0.1 eV, or by 0.3 for an early metal's d and 0.7 for a metal's p."}, "notes": ["Our DFT code projects the states on free atoms' orbitals, made orthogonal by Löwdin's method, and our own script averages over energy, so counts and shares are approximate.", "A shell's centre is the mean energy of the middle 80% of its filled states, over all its element's atoms, and its marks are the means around their 10% and 90% points. Its count includes its share of the bonds, so a formally empty shell has one too.", "Energies are from the valence-band top, and states are counted down to −17 eV. A shell may have gaps between its marks, so its centre is a mean and needn't be a level. Weight in a distant band can pull a mark far out, and the centre too.", "The shares of the highest filled and the lowest empty state are means over any states that are degenerate with them. Those within 0.3 eV can differ, since a flatter band nearby can outweigh that state.", "The rest of the states lies in shells that aren't named, such as most elements' outer s, or in no orbital, as between the atoms. At the lowest empty state it is so large that the named shells are a poor description. Most metals' empty p shells aren't projected on, so their neighbours' counts and shares take in part of that weight.", "The empty d shell of Ba is projected on for the shares, and not for the counts.", "The d shell of Ba is wide enough to take in part of the neighbours' states, so its weight in the filled states can be too high.", "These states are calculated without spin–orbit coupling, which would split At 6p, Ba 5p and Br 4p.", "The remaining notes are on the crystal's structure and ground state.", "Nearly all the compounds of At from which the hull is built are copies of like elements' compounds, so a missing competing phase is likelier than usual.", "Spin–orbit coupling, left out unless a result names it, is strong in At. In our r²SCAN tests it raised four astatides' formation energies by 0.2 eV per At atom, lowered KAtF₄'s by as much, and narrowed the astatides' gaps by up to 0.9 eV.", "The gap of a halide in r²SCAN+rVV10 is typically 25 to 35% too narrow, by our tests.", "With spin–orbit coupling a gap in r²SCAN+rVV10 is usually too narrow, so it needn't be nearer the real one than the gap without."], "structure": {"cell": {"a": 5.574, "c": 7.895}, "sites": [["Ba", "2g", 0, 0.5, 0.2659], ["At", "1a", 0, 0, 0], ["Br", "1b", 0.5, 0.5, 0], ["Br", "1c", 0.5, 0.5, 0.5], ["Br", "1d", 0, 0, 0.5]], "relaxed_in": "r²SCAN+rVV10", "starting_structure": "a guess, made by putting other elements into another crystal's structure, with its cell estimated from like compounds, by learned potentials and a fit to DFT's volumes"}, "values": {"filled_shells": {"Ba 5p": {"electrons_per_atom": 6.0, "centre_eV": -12.1, "lower_mark_eV": -12.5, "upper_mark_eV": -11.9}, "At 6p": {"electrons_per_atom": 5.7, "centre_eV": -1.01, "lower_mark_eV": -2.3, "upper_mark_eV": -0.2}, "Br 4p": {"electrons_per_atom": 5.8, "centre_eV": -1.89, "lower_mark_eV": -2.6, "upper_mark_eV": -0.9}}, "shares_within_0.3_eV_of_the_valence_band_top_percent": {"At 6p": 54, "Br 4p": 39, "Ba 5d": 5, "the rest": 1}, "shares_within_0.3_eV_of_the_conduction_band_bottom_percent": {"Ba 5d": 69, "Br 4p": 4, "At 6p": 1, "the rest": 26}, "shares_of_the_highest_filled_state_percent": {"At 6p": 52, "Br 4p": 43, "Ba 5d": 4, "the rest": 1}, "shares_of_the_lowest_empty_state_percent": {"the rest": 100}}, "ground_state": {"method": "r²SCAN+rVV10", "program": "our DFT code", "energy_above_hull_meV_per_atom": 89, "magnetic_order": "none"}, "notes_on_the_results": {"notes": ["The highest energy at which Ba 5p holds most of the states is −11.68 eV, and the next band begins 8.65 eV above that."]}, "run_times": {"this_property": ["Our DFT code, r²SCAN+rVV10 single point with density of states, 2 runs (6 atoms, 100 k-points, 700-point k-mesh for the density of states): 17 to 26 s each on 16 vCPUs (Intel Xeon).", "Of these, the runs added for the analysis of the shells (methods run: r²SCAN+rVV10) used 4.5 vCPU-minutes.", "Of these, the runs added for the analysis of the band edges (methods run: r²SCAN+rVV10) used 6.9 vCPU-minutes.", "A calculation may also rest on runs that weren't added for it."]}}